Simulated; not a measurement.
{"formula": "V4MoSe10", "space_group": "R3m", "property": "a calculation that gave no result", "of": {"calculation": "a fit to the energies of spin orders", "settings": {"transition": "Curie"}}, "method": {"name": "a fit to the energies of spin orders, for the crystal as relaxed in r²SCAN+rVV10", "program": "The DFT code for the ground state"}, "notes": ["The remaining notes are on the crystal's structure and ground state.", "r²SCAN+rVV10 can choose the wrong magnetic order, or give one to a crystal that really has none."], "caution": "The crystal's structure or ground state is in some doubt; see the notes after the results.", "structure": {"cell": {"a": 3.329, "c": 96.254}, "sites": [["V", "3a", 0, 0, 0], ["V", "3a", 0, 0, 0.2004], ["V", "3a", 0, 0, 0.3998], ["V", "3a", 0, 0, 0.6002], ["Mo", "3a", 0, 0, 0.8003], ["Se", "3a", 0, 0, 0.05], ["Se", "3a", 0, 0, 0.0829], ["Se", "3a", 0, 0, 0.2505], ["Se", "3a", 0, 0, 0.2834], ["Se", "3a", 0, 0, 0.4498], ["Se", "3a", 0, 0, 0.4841], ["Se", "3a", 0, 0, 0.6502], ["Se", "3a", 0, 0, 0.6831], ["Se", "3a", 0, 0, 0.8507], ["Se", "3a", 0, 0, 0.8836]], "relaxed_in": "r²SCAN+rVV10", "starting_structure": "a guess, made by putting other elements into another crystal's structure, and relaxing or resizing it with learned potentials"}, "ground_state": {"method": "r²SCAN+rVV10", "program": "dft", "energy_above_hull_meV_per_atom": 5, "magnetic_order": "ferrimagnetic", "kind_of_order_is_decided_in_this_method": false}, "notes_on_the_results": {"notes": ["The calculation in r²SCAN+rVV10 gave no ordering temperature. The couplings were to be fitted to the energies of collinear orders. 14 runs were made, in cells of up to 30 atoms, of which 5 are left out, for moments that changed their sizes or directions. The k-meshes have 45 to 100 points. That leaves too few to fix the couplings, so there are no values. Spins that turn over or change size with their order don't follow a Heisenberg model.", "The remaining notes are on the crystal's structure and ground state.", "The magnetic order is undecided, since the lowest states are too close to rank with confidence. Its opposed V moments are equal, as in an antiferromagnet, and it counts as ferrimagnetic only because no symmetry relates their sites.", "Calculated moments can open a gap as narrow as this crystal's in one that is really a metal, as r²SCAN's do in TaSe₂, though a real gap may also be wider."]}, "run_times": {"this_calculation": ["r²SCAN+rVV10 single point, 15 runs (spin-polarised): from 9 s (15 atoms, 100 k-points) to 2.2 min (30 atoms, 75 k-points) on 16 vCPUs, summing to 9.5 min."]}}